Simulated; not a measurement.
{"title": "Ordered monolayers of R–Si(OH)₃ (R = dodecyl) on hydroxylated monoclinic HfO₂(001), with 7.6 bridging OH per nm²", "method": "Plane-wave PAW DFT in VASP 6.6.1, at 0 K with no vibrations. rev-vdW-DF2 relaxed the structures, and r²SCAN+rVV10, optB88-vdW and BEEF-vdW are single points on those. The three vdW-DFs use VASP's recommended PAW datasets at 500 eV, and r²SCAN+rVV10 harder ones at 600 eV. The single points have real-space projectors, a dipole correction and on a metal a finer mesh of k-points than the relaxations. Smearing is Gaussian, of 0.15 eV on a metal and otherwise 0.03, and energies are extrapolated to none. At each density, rigid molecules with extended chains were packed from random starts, the learned potential PET-MAD-S with D3 relaxed and varied the best of those, and DFT relaxed the lowest few. The free molecule is the lowest of up to four conformers, with its chain extended.", "known_errors": "This kind of calculation missed our marks against measured monolayers, each of which was compared at its measured density, or else at the one with the lowest energy per molecule. For 33 layers the change of work function was off by 0.5 to 0.6 eV (69 to 87%, by the functional), mostly too negative, which is about as poor as guessing one value. Only 8 of those were measured from a clean face, and there rev-vdW-DF2 was off by 0.4 eV (56%). The tilts of 22 were off by 23° (109%), mostly too large. The thicknesses of 13 were off by 18%, and the densities of 18 by 19%, both mostly too small. The energies are unchecked. A second, harder search of 55 random layers found a packing over 0.1 eV lower for 3 of them, by up to 0.3 eV (16%). It moved their changes of work function, which depend strongly on the packing, by about 0.14 eV (12%) on average, and by up to 1.6 eV. Finer k-points moved 16 layers' energies by at most 0.02 eV (0.3% on average). The layer is a perfect crystal with at most three molecules in its cell, on a flat face. So small a cell can space the heads unevenly, which overstates a layer's crowding. A real layer has disordered chains, domains and pinholes, and may rebuild the face, as thiolates do on Cu, Ag and Au by binding adatoms. The search started from the stated form of the head, with acidic protons free to move, so another form may be lower. No barrier to forming the layer, or to its falling apart, was calculated. The energies leave out the entropy that a gas loses on binding, and any solvent, so they don't by themselves say which density forms. Its silanols aren't condensed with each other, as a real silane layer's partly are.", "face": {"name": "hydroxylated monoclinic HfO₂(001), with 7.6 bridging OH per nm²", "made": "The slab was cut from the bulk crystal, with 4 trilayers, of which the lowest is held. Water was split on it, at places that were sought with the learned potential PET-MAD and ranked in r²SCAN+rVV10. Its back has the same ending, which is held too. It keeps the lattice constants of r²SCAN+rVV10, and was relaxed again in each layer's own cell."}, "molecule": {"formula": "C₁₂H₂₈O₃Si", "smiles": "O[Si](O)(O)CCCCCCCCCCCC", "R": "dodecyl"}, "equation": "O–H* + R–Si(OH)₃ → O–Si(OH)₂R* + H₂O", "notation": "* marks what is on the face, and a negative energy is downhill from the clean face and the gas. A tilt is from the face's normal, and the thickness runs from the clean face's highest atom to each molecule's highest, both other than H, and is averaged over the cell's molecules. The change of work function is that of the vacuum level over the face, against that under the slab. It leaves out band bending.", "layers": [{"molecules_per_nm²": 3.79, "area_per_molecule_Å²": 26.4, "molecules_in_the_cell": 1, "k_points": "3×3", "energy_of_the_equation_per_molecule_eV": {"rev-vdW-DF2": -2.05, "r²SCAN+rVV10": -2.14, "optB88-vdW": -2.52, "BEEF-vdW": -1.34}, "energy_per_area_in_rev-vdW-DF2_eV_per_nm²": -7.8, "change_of_work_function_eV": {"rev-vdW-DF2": -0.54, "r²SCAN+rVV10": -0.48, "optB88-vdW": -0.53, "BEEF-vdW": -0.46}, "tilt_of_each_tail_degrees": [47], "thickness_Å": 12.0, "gauche_bonds_within_the_cell's_tails": 0, "each_molecule's_bonds_to_the_face_Å": ["Si–O 1.71, Si–O 1.89, O–Hf 2.26"], "packings_relaxed_with_the_potential": 80, "DFT's_other_packings_above_it_eV_per_molecule": [0.03, 0.19]}], "structure_of_one_layer": {"molecules_per_nm²": 3.79, "cell_Å": [[5.089, 0.0, 0.0], [0.0, 5.184, 0.0], [0.0, 0.0, 48.0]], "atoms_Å": ["O 3.83 1.32 1.47 held", "H 3.29 1.96 1.00 held", "O 4.34 3.89 1.77 held", "O 1.19 0.79 2.10 held", "H 0.56 0.19 1.64 held", "Hf 2.99 4.97 2.69 held", "Hf 5.07 2.41 2.92 held", "O 1.73 3.44 3.22 held", "O 3.59 1.22 4.03 held", "O 4.04 3.88 4.31", "O 0.81 1.65 4.83", "Hf 2.46 2.77 5.20", "Hf 4.71 0.21 5.66", "O 1.31 4.27 5.94", "O 3.12 1.33 6.62", "O 3.62 3.84 6.88", "O 0.37 0.90 7.52", "Hf 2.07 4.96 7.83", "Hf 4.26 2.37 8.28", "O 0.86 3.49 8.58", "O 2.68 1.27 9.22", "O 3.19 3.96 9.46", "O 4.99 1.70 10.19", "Hf 1.64 2.78 10.43", "Hf 3.77 0.20 10.93", "O 0.49 4.36 11.29", "H 1.09 4.93 11.83", "O 2.26 1.31 11.76", "O 2.90 3.65 11.99", "Si 3.03 2.38 13.13", "O 4.31 1.21 12.88", "O 1.57 1.96 13.94", "C 3.85 3.33 14.59", "C 2.87 4.20 15.40", "C 3.49 5.08 16.48", "C 2.41 5.83 17.25", "C 2.88 6.80 18.33", "C 1.70 7.53 18.97", "C 2.07 8.51 20.08", "C 0.85 9.23 20.65", "C 1.18 10.21 21.78", "C -0.06 10.92 22.33", "C 0.25 11.89 23.47", "C -1.00 12.58 24.01", "H 5.20 1.43 13.29", "H 1.46 2.43 14.78", "H 4.64 3.97 14.17", "H 4.34 2.61 15.27", "H 2.13 3.55 15.93", "H 2.28 4.84 14.72", "H 4.10 4.46 17.18", "H 4.20 5.79 16.02", "H 1.78 6.38 16.52", "H 1.72 5.09 17.71", "H 3.45 6.25 19.11", "H 3.59 7.53 17.90", "H 0.98 6.79 19.37", "H 1.14 8.08 18.18", "H 2.60 7.97 20.89", "H 2.80 9.25 19.69", "H 0.12 8.48 21.01", "H 0.34 9.78 19.84", "H 1.68 9.66 22.61", "H 1.91 10.96 21.43", "H -0.56 11.47 21.51", "H -0.79 10.17 22.68", "H 0.98 12.64 23.13", "H 0.75 11.34 24.29", "H -0.76 13.30 24.81", "H -1.71 11.85 24.42", "H -1.52 13.13 23.21"]}, "run_times": ["rev-vdW-DF2 relaxation of a molecule in VASP, with the learned potential PET-MAD-S choosing the steps (44 atoms): 542 s on 32 vCPUs (AMD EPYC).", "single points of a molecule in VASP, in rev-vdW-DF2, optB88-vdW, BEEF-vdW (44 atoms): 470 s on 32 vCPUs (AMD EPYC).", "single points of a molecule in VASP, in r²SCAN+rVV10 (44 atoms): 530 s on 32 vCPUs (AMD EPYC).", "rev-vdW-DF2 relaxation of a molecule in VASP, with the learned potential PET-MAD-S choosing the steps (3 atoms): 206 s on 8 vCPUs (AMD EPYC).", "single points of a molecule in VASP, in rev-vdW-DF2, optB88-vdW, BEEF-vdW (3 atoms): 410 s on 8 vCPUs (AMD EPYC).", "single points of a molecule in VASP, in r²SCAN+rVV10 (3 atoms): 295 s on 8 vCPUs (AMD EPYC).", "search over packings with the learned potential PET-MAD-S and D3 (71 atoms): 576 s on 16 vCPUs (AMD EPYC).", "rev-vdW-DF2 relaxation in VASP, with the learned potential PET-MAD-S choosing the steps, 3 runs (71 atoms): 304 to 393 s each on 32 vCPUs (AMD EPYC, Intel Xeon).", "rev-vdW-DF2 relaxation in VASP, with the learned potential PET-MAD-S choosing the steps, 2 runs (30 atoms): 307 to 460 s each on 16 vCPUs (AMD EPYC).", "single points in VASP, in rev-vdW-DF2, optB88-vdW, BEEF-vdW (71 atoms): 210 s on 32 vCPUs (AMD EPYC).", "single points in VASP, in r²SCAN+rVV10, 2 runs (30 to 71 atoms): 411 to 653 s each on 32 vCPUs (AMD EPYC).", "single points in VASP, in rev-vdW-DF2, with spin (71 atoms): 231 s on 32 vCPUs (Intel Xeon).", "single points in VASP, in rev-vdW-DF2, optB88-vdW, BEEF-vdW (30 atoms): 378 s on 16 vCPUs (AMD EPYC)."]}